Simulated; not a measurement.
{"material": "R-3m MoB₂(10-14) on P2₁/c Ba₂Bi₂O₅(100)", "family": "metals on semiconductors and insulators", "design": {"substrate": "Ba2Bi2O5", "film": "MoB2", "fit": 1}, "method": "One abrupt interface between two stoichiometric slabs in vacuum, at 0 K, with the film strained to the substrate. Indices are on the axes of each space group's standard setting. Each crystal was relaxed beforehand in r²SCAN+rVV10 in VASP. The learned potential PET-MAD ranked its faces and endings, and with D3 chose the arrangement, and but for magnetic metals and some other magnets set the film's thinning and inner displacements and each slab's far face, which DFT holds as they are. r²SCAN+rVV10 in our DFT code (PAW, 480 eV, dipole correction) relaxed up to 6 Å on each side of the interface, and the same atoms of each slab alone, for up to three pairs of endings. The values are those of the pair with the highest work of separation less the cost of its two cuts, which is the potential's less what the bare slabs gain in DFT. Band edges are those of the unstrained bulk crystals in HSE06, plus any spin–orbit shift from r²SCAN in VASP, lined up by the atoms' potentials in each slab's middle, and followed to the interface along any field there.", "check_against_measurements": {"summary": "The barriers were compared with published measurements on 249 pairs, whatever face was measured and with a pair's two barriers related by its measured gap, and were 0.45 eV off for electrons and 0.53 for holes (root mean square), with the largest misses on wide gaps. Their differences between two substrates under one metal beat predicting none, though for electrons only narrowly without the gaps of over 5 eV, but those between two metals on one substrate didn't: they were 0.44 eV off against 0.38, though 70% of those measured at 0.2 eV or more had the right sign. The works were compared with those of 62 pairs, mostly from liquid drops on ceramics or glass and then raised by 28% (the median by which the solid metals' calculated surface energies exceed their liquids' measured surface tensions), and were 0.76 J/m² too high on average, most of all on nitrides, SiC and diamond, and their differences were worse than predicting none (1.04 against 0.54 J/m²). The dipole is unchecked. Where two metals' barriers were calculated to differ by 0.65 eV or more, the measured difference was typically a third of that, so a ranking of metals is the calculation's, and may not hold in real contacts. The 25 electron barriers that were calculated at 0.6 eV or less, with 1.5 eV or more for holes, were 0.5 eV too low on average. About a fifth of the library was added after this comparison: most of its magnets, ordered alloys and semimetals, every crystal of over 24 atoms, and those with Pr, Nd or a noble gas. Eleven electron barriers with those metals, seven of them Cr's, were then 0.77 eV off, or 0.43 without Cr on BN, which was 2.2 eV too low. Three more were stopped unfinished.", "properties": {"electron barrier": {"bar": "missed, with an error in a change of substrate of 0.63 eV, against a bar of 0.40 and 1.31 for predicting no change", "least_change_taken_as_resolved": "0.65 eV"}, "hole barrier": {"bar": "missed, with an error in a change of substrate of 0.80 eV, against a bar of 0.40 and 1.71 for predicting no change", "least_change_taken_as_resolved": "0.8 eV"}}, "failed": {"a barrier's change between two metals on one substrate": "an error of 0.44 eV, against a bar of 0.40 and 0.38 for predicting no change", "work of separation": "an error in a change of 1.04 J/m², against a bar of 0.45 and 0.54 for predicting no change"}}, "known_limit": "Against measurements of liquid metals on crystals with a gap, this method's works of separation did worse than predicting no change. They are those of ideal, clean faces, and can be many times the measured ones, above all on diamond, SiC and nitrides.", "warnings": ["Nothing tests how far the two crystals would react in time, or whether this interface could be grown. Other faces, endings or oxygen contents can give very different values."], "caution": "Some of these results are doubtful; see the notes after them.", "substrate": {"formula": "Ba2Bi2O5", "space_group": "P2_1/c", "lattice_lengths_A": [7.339, 7.543, 6.07], "face": "(100)", "cells_in_the_ending": 1, "outer_planes_before_relaxing": "O, Bi₂ at 0.9 Å, O₄ at 2.2 Å, Ba₂ at 2.6 Å (the cut goes through a plane of O₂, and leaves it partly filled, with O)", "on_the_relaxed_bare_face": "each element's outermost atom lies at a depth of 0.0 Å for O, 0.4 Å for Bi and 2.2 Å for Ba", "hse06_gap_eV": 2.73, "r2scan_rvv10_gap_without_spin_orbit_coupling_eV": 2.18, "spin_orbit_coupling_included": true, "bare_ionisation_energy_eV": 5.42, "bare_electron_affinity_eV": 2.7}, "film": {"formula": "MoB2", "space_group": "R-3m", "lattice_lengths_A": [3.009, 3.009, 20.905], "face": "(10-14)", "cells_in_the_ending": 1, "outer_planes_before_relaxing": "MoB₂, MoB₂ at 1.0 Å, MoB₂ at 2.4 Å", "on_the_relaxed_bare_face": "each element's outermost atom lies at a depth of 0.0 Å for B and 0.1 Å for Mo", "note": "The lattice lengths are the unstrained crystal's, and the bare levels the strained film's.", "bare_work_function_eV": 4.86}, "fit": "2 cells of MoB₂(10-14) on 1 of Ba₂Bi₂O₅(100), with [1-210] along [001], in 45.8 Å² and 114 atoms; the film is strained by +0.9% and −3.1% in the plane and +0.6% along its normal", "values": {"electron_barrier_eV": 0.74, "hole_barrier_eV": 1.99, "work_of_separation_J_per_m2": 1.47, "shortest_distance_across_A": 1.41, "interface_dipole_eV": 1.42}, "standard_errors": {}, "definitions": {"electron_barrier_eV": "The substrate's conduction edge less the Fermi level.", "hole_barrier_eV": "The Fermi level less the substrate's valence edge.", "work_of_separation_J_per_m2": "The energy to part the interface into two relaxed slabs, with the film still strained.", "shortest_distance_across_A": "The shortest distance between an atom of the substrate and one of the film.", "interface_dipole_eV": "How far joining raises the film's levels against the substrate's, from where a common vacuum level puts them."}, "search": ["the learned potential PET-MAD, with D3's dispersion, relaxed 32 placings, and has a work of separation of 1.41 J/m² for this one", "Ba₂Bi₂O₅ ends, before relaxing and in one cell of its face, in O, Bi₂ at 0.9 Å, O₄ at 2.2 Å, Ba₂ at 2.6 Å (the cut goes through a plane of O₂, and leaves it partly filled, with O)", "MoB₂ ends, before relaxing and in one cell of its face, in MoB₂, MoB₂ at 1.0 Å, MoB₂ at 2.4 Å"], "other_endings": [], "bonding": "shortest distance across 1.41 Å (B–O, the film's atom first); contacts within 1.17 times their covalent radii and 0.7 Å of both atoms' shortest: B–O 2.2 per nm² at 1.41 Å", "structure": {"cell_A": [[6.07, 0.0, 0.0], [0.0, 7.543, 0.0], [0.0, 0.0, 46.08]], "symbols": "O Bi Bi O O O O Ba Ba Ba Ba O O O O Bi Bi O O Bi Bi O O O O Ba Ba Ba Ba O O O O Bi Bi O O Bi Bi O O O O Ba Ba Ba Ba O O O O Bi Bi O B Mo B B Mo B B Mo B B Mo B B Mo B B Mo B B Mo B B Mo B B Mo B B Mo B B Mo B B Mo B B Mo B B Mo B B Mo B B Mo B B Mo B B Mo B B Mo B B Mo B", "substrate_atoms": 54, "positions_from_the_learned_potential_A": [[1.8, 7.07, 6.66], [0.98, 4.94, 7.21], [3.83, 6.72, 7.06], [3.89, 0.67, 8.48], [0.86, 3.2, 8.49], [2.83, 5.27, 8.33], [5.75, 5.82, 8.58], [1.1, 0.7, 8.85], [4.25, 3.17, 8.99], [4.25, 6.97, 10.8], [1.2, 4.37, 10.84], [2.71, 2.03, 11.25], [5.73, 1.79, 11.22], [1.42, 6.91, 11.21], [4.4, 4.45, 11.26], [4.55, 2.85, 12.57], [1.51, 0.92, 12.57], [3.37, 0.0, 13.49], [0.33, 3.77, 13.49], [2.19, 4.69, 14.4], [5.22, 6.62, 14.4], [5.34, 0.66, 15.73], [2.3, 3.11, 15.73], [4.02, 5.54, 15.74], [0.98, 5.77, 15.74], [2.5, 0.58, 16.13], [5.53, 3.19, 16.13], [5.59, 6.96, 18.06], [2.56, 4.35, 18.06], [4.07, 2.0, 18.44], [1.03, 1.77, 18.44], [2.75, 6.88, 18.46], [5.78, 4.44, 18.46], [5.9, 2.85, 19.78], [2.87, 0.92, 19.78], [4.72, 0.0, 20.7], [1.68, 3.77, 20.7], [3.54, 4.69, 21.62], [0.5, 6.62, 21.62], [0.68, 0.64, 22.97], [3.7, 3.11, 22.95], [5.35, 5.59, 22.97], [2.32, 5.73, 22.99], [3.81, 0.56, 23.32], [0.76, 3.2, 23.27], [0.79, 6.93, 25.25], [3.82, 4.34, 25.3], [5.38, 1.9, 25.62], [2.34, 1.81, 25.68], [3.93, 6.84, 25.67], [0.75, 4.42, 25.59], [0.81, 2.82, 26.91], [3.9, 0.9, 27.01], [2.6, 4.52, 27.97], [4.07, 0.45, 39.24], [5.59, 6.33, 39.34], [4.07, 4.65, 39.42], [5.58, 4.16, 38.85], [1.03, 2.55, 38.43], [5.59, 0.85, 38.57], [5.58, 7.03, 37.17], [4.07, 5.3, 37.13], [5.58, 3.56, 37.07], [1.03, 3.21, 36.26], [5.59, 1.44, 36.16], [1.03, 7.24, 36.11], [4.07, 5.91, 34.85], [5.58, 4.16, 34.78], [4.07, 2.4, 34.72], [5.59, 2.07, 33.91], [1.03, 0.3, 33.84], [5.59, 6.1, 33.78], [5.58, 4.77, 32.51], [4.07, 3.03, 32.45], [5.59, 1.26, 32.37], [1.03, 0.9, 31.56], [5.59, 6.72, 31.52], [1.03, 4.99, 31.42], [4.09, 3.61, 30.14], [5.58, 1.91, 30.19], [4.08, 0.2, 29.91], [5.58, 7.27, 29.21], [1.08, 5.63, 29.26], [5.58, 3.94, 29.28], [1.03, 0.45, 39.24], [2.55, 6.33, 39.34], [1.03, 4.65, 39.42], [2.55, 4.16, 38.85], [4.07, 2.55, 38.43], [2.55, 0.85, 38.57], [2.55, 7.03, 37.17], [1.03, 5.3, 37.13], [2.55, 3.56, 37.07], [4.07, 3.21, 36.26], [2.55, 1.44, 36.16], [4.07, 7.24, 36.11], [1.03, 5.91, 34.85], [2.55, 4.16, 34.78], [1.03, 2.4, 34.72], [2.55, 2.06, 33.91], [4.07, 0.3, 33.84], [2.55, 6.1, 33.78], [2.55, 4.77, 32.51], [1.04, 3.02, 32.45], [2.55, 1.25, 32.37], [4.07, 0.9, 31.57], [2.55, 6.7, 31.49], [4.07, 4.99, 31.43], [1.02, 3.62, 30.14], [2.55, 1.89, 30.2], [1.02, 0.24, 29.83], [2.55, 7.37, 29.21], [4.03, 5.63, 29.26], [2.57, 3.85, 29.22]], "relaxed_positions_A": [[1.8, 7.07, 6.66], [0.98, 4.94, 7.21], [3.83, 6.72, 7.06], [3.89, 0.67, 8.48], [0.86, 3.2, 8.49], [2.83, 5.27, 8.33], [5.75, 5.82, 8.58], [1.1, 0.7, 8.85], [4.25, 3.17, 8.99], [4.25, 6.97, 10.8], [1.2, 4.37, 10.84], [2.71, 2.03, 11.25], [5.73, 1.79, 11.22], [1.42, 6.91, 11.21], [4.4, 4.45, 11.26], [4.55, 2.85, 12.57], [1.51, 0.92, 12.57], [3.37, 0.0, 13.49], [0.33, 3.77, 13.49], [2.19, 4.69, 14.4], [5.22, 6.62, 14.4], [5.34, 0.66, 15.73], [2.3, 3.11, 15.73], [4.02, 5.54, 15.74], [0.98, 5.77, 15.74], [2.5, 0.58, 16.13], [5.53, 3.19, 16.13], [5.59, 6.96, 18.06], [2.56, 4.35, 18.06], [4.07, 2.0, 18.44], [1.03, 1.77, 18.44], [2.75, 6.88, 18.46], [5.78, 4.44, 18.46], [5.9, 2.85, 19.78], [2.87, 0.92, 19.78], [4.72, 0.0, 20.7], [1.68, 3.77, 20.7], [3.54, 4.69, 21.62], [0.5, 6.62, 21.62], [0.67, 0.64, 22.95], [3.7, 3.12, 22.94], [5.35, 5.57, 22.95], [2.31, 5.73, 22.96], [3.82, 0.58, 23.34], [0.77, 3.18, 23.28], [0.8, 6.9, 25.26], [3.83, 4.33, 25.32], [5.4, 1.9, 25.62], [2.36, 1.78, 25.65], [3.96, 6.84, 25.63], [0.82, 4.4, 25.58], [0.84, 2.8, 26.9], [3.91, 0.87, 27.01], [2.61, 4.52, 27.97], [4.07, 0.47, 39.3], [5.59, 6.34, 39.39], [4.07, 4.66, 39.47], [5.59, 4.18, 38.9], [1.04, 2.56, 38.48], [5.59, 0.86, 38.62], [5.59, 7.04, 37.22], [4.07, 5.31, 37.18], [5.59, 3.57, 37.12], [1.04, 3.22, 36.31], [5.59, 1.46, 36.21], [1.04, 7.25, 36.16], [4.07, 5.92, 34.9], [5.59, 4.17, 34.83], [4.07, 2.41, 34.77], [5.59, 2.07, 33.96], [1.04, 0.31, 33.87], [5.59, 6.11, 33.81], [5.59, 4.8, 32.54], [4.07, 3.05, 32.51], [5.59, 1.29, 32.4], [1.03, 0.91, 31.59], [5.6, 6.74, 31.56], [1.03, 4.99, 31.46], [4.09, 3.63, 30.17], [5.58, 1.9, 30.24], [4.08, 0.21, 29.93], [5.58, 7.31, 29.21], [1.07, 5.63, 29.27], [5.59, 3.94, 29.32], [1.04, 0.47, 39.3], [2.56, 6.34, 39.39], [1.04, 4.66, 39.47], [2.55, 4.18, 38.9], [4.07, 2.56, 38.48], [2.56, 0.86, 38.62], [2.56, 7.04, 37.22], [1.04, 5.31, 37.18], [2.55, 3.57, 37.12], [4.07, 3.22, 36.31], [2.56, 1.46, 36.21], [4.07, 7.25, 36.16], [1.04, 5.92, 34.9], [2.55, 4.17, 34.83], [1.04, 2.41, 34.77], [2.55, 2.07, 33.96], [4.07, 0.31, 33.86], [2.56, 6.1, 33.81], [2.56, 4.8, 32.53], [1.04, 3.04, 32.5], [2.55, 1.28, 32.4], [4.07, 0.91, 31.61], [2.55, 6.73, 31.52], [4.08, 4.99, 31.47], [1.04, 3.64, 30.17], [2.56, 1.88, 30.25], [1.03, 0.27, 29.8], [2.56, 7.4, 29.19], [4.05, 5.63, 29.28], [2.58, 3.87, 29.23]], "largest_force_eV_per_A": 0.018}, "notes_on_the_results": {"warnings": ["Ba₂Bi₂O₅'s bare levels, and so the dipole, are those of its partly filled plane, and may be far from a real surface's. So may the line-up, where the crystals hardly bond."]}, "run_times": ["structure search with the learned potential PET-MAD and D3 (114 atoms): 297 s on 16 vCPUs (AMD EPYC).", "r²SCAN+rVV10 potentials and edges of a bulk crystal in our DFT code (18 atoms): 12 s on 16 vCPUs (Intel Xeon).", "HSE06 band edges of a bulk crystal in our DFT code (18 atoms): 12 s on 60 vCPUs (AMD EPYC).", "r²SCAN+rVV10 relaxation of a slab in our DFT code, 3 runs (54 to 114 atoms): 56 to 359 s each on 16 vCPUs (AMD EPYC, Intel Xeon).", "r²SCAN+rVV10 single point of a slab in our DFT code, 3 runs (54 to 114 atoms): 37 to 223 s each on 16 vCPUs (AMD EPYC, Intel Xeon)."]}